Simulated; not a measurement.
{"material": "Pm-3m YbPd(111) on R-3c Al₂O₃(0001)", "family": "metals on semiconductors and insulators", "design": {"substrate": "Al2O3", "film": "YbPd", "fit": 1}, "method": "One abrupt interface between two stoichiometric slabs in vacuum, at 0 K, with the film strained to the substrate. Indices are on the axes of each space group's standard setting. Each crystal was relaxed beforehand in r²SCAN+rVV10 in VASP. The learned potential PET-MAD ranked its faces and endings, and with D3 chose the arrangement, and but for magnetic metals and some other magnets set the film's thinning and inner displacements and each slab's far face, which DFT holds as they are. r²SCAN+rVV10 in our DFT code (PAW, 480 eV, dipole correction) relaxed up to 6 Å on each side of the interface, and the same atoms of each slab alone, for up to three pairs of endings. The values are those of the pair with the highest work of separation less the cost of its two cuts, which is the potential's less what the bare slabs gain in DFT. Band edges are those of the unstrained bulk crystals in HSE06, plus any spin–orbit shift from r²SCAN in VASP, lined up by the atoms' potentials in each slab's middle, and followed to the interface along any field there.", "check_against_measurements": {"summary": "The barriers were compared with published measurements on 249 pairs, whatever face was measured and with a pair's two barriers related by its measured gap, and were 0.45 eV off for electrons and 0.53 for holes (root mean square), with the largest misses on wide gaps. Their differences between two substrates under one metal beat predicting none, though for electrons only narrowly without the gaps of over 5 eV, but those between two metals on one substrate didn't: they were 0.44 eV off against 0.38, though 70% of those measured at 0.2 eV or more had the right sign. The works were compared with those of 62 pairs, mostly from liquid drops on ceramics or glass and then raised by 28% (the median by which the solid metals' calculated surface energies exceed their liquids' measured surface tensions), and were 0.76 J/m² too high on average, most of all on nitrides, SiC and diamond, and their differences were worse than predicting none (1.04 against 0.54 J/m²). The dipole is unchecked. Where two metals' barriers were calculated to differ by 0.65 eV or more, the measured difference was typically a third of that, so a ranking of metals is the calculation's, and may not hold in real contacts. The 25 electron barriers that were calculated at 0.6 eV or less, with 1.5 eV or more for holes, were 0.5 eV too low on average. About a fifth of the library was added after this comparison: most of its magnets, ordered alloys and semimetals, every crystal of over 24 atoms, and those with Pr, Nd or a noble gas. Eleven electron barriers with those metals, seven of them Cr's, were then 0.77 eV off, or 0.43 without Cr on BN, which was 2.2 eV too low. Three more were stopped unfinished.", "properties": {"electron barrier": {"bar": "missed, with an error in a change of substrate of 0.63 eV, against a bar of 0.40 and 1.31 for predicting no change", "least_change_taken_as_resolved": "0.65 eV"}, "hole barrier": {"bar": "missed, with an error in a change of substrate of 0.80 eV, against a bar of 0.40 and 1.71 for predicting no change", "least_change_taken_as_resolved": "0.8 eV"}}, "failed": {"a barrier's change between two metals on one substrate": "an error of 0.44 eV, against a bar of 0.40 and 0.38 for predicting no change", "work of separation": "an error in a change of 1.04 J/m², against a bar of 0.45 and 0.54 for predicting no change"}}, "warnings": ["Nothing tests how far the two crystals would react in time, or whether this interface could be grown. Other faces, endings or oxygen contents can give very different values."], "caution": "Some of these results are doubtful; see the notes after them.", "substrate": {"formula": "Al2O3", "space_group": "R-3c", "lattice_lengths_A": [4.749, 4.749, 12.952], "face": "(0001)", "cells_in_the_ending": 1, "outer_planes_before_relaxing": "Al, O₃ at 0.8 Å, Al at 1.7 Å, Al at 2.2 Å", "on_the_relaxed_bare_face": "each element's outermost atom lies at a depth of 0.0 Å for Al and 0.2 Å for O", "hse06_gap_eV": 8.2, "r2scan_rvv10_gap_without_spin_orbit_coupling_eV": 7.18, "spin_orbit_coupling_included": false, "bare_ionisation_energy_eV": 7.6, "bare_electron_affinity_eV": -0.6}, "film": {"formula": "YbPd", "space_group": "Pm-3m", "lattice_lengths_A": [3.39, 3.39, 3.39], "face": "(111)", "cells_in_the_ending": 1, "outer_planes_before_relaxing": "Yb, Pd at 1.0 Å, Yb at 2.0 Å, Pd at 2.9 Å", "on_the_relaxed_bare_face": "each element's outermost atom lies at a depth of 0.0 Å for Yb and 1.2 Å for Pd", "note": "The lattice lengths are the unstrained crystal's, and the bare levels the strained film's.", "bare_work_function_eV": 2.68}, "fit": "1 cell of YbPd(111) on 1 of Al₂O₃(0001), with [1-10] along [1-210], in 19.5 Å² and 52 atoms; the film is strained by −0.9% and −0.9% in the plane and +1.1% along its normal", "values": {"electron_barrier_eV": 3.76, "hole_barrier_eV": 4.44, "work_of_separation_J_per_m2": 2.98, "shortest_distance_across_A": 2.4, "interface_dipole_eV": -0.48}, "standard_errors": {}, "definitions": {"electron_barrier_eV": "The substrate's conduction edge less the Fermi level.", "hole_barrier_eV": "The Fermi level less the substrate's valence edge.", "work_of_separation_J_per_m2": "The energy to part the interface into two relaxed slabs, with the film still strained.", "shortest_distance_across_A": "The shortest distance between an atom of the substrate and one of the film.", "interface_dipole_eV": "How far joining raises the film's levels against the substrate's, from where a common vacuum level puts them."}, "search": ["the learned potential PET-MAD, with D3's dispersion, relaxed 32 placings of 2 pairs of endings, and has a work of separation of 2.79 J/m² for this one", "Al₂O₃ ends, before relaxing and in one cell of its face, in Al, O₃ at 0.8 Å, Al at 1.7 Å, Al at 2.2 Å", "YbPd ends, before relaxing and in one cell of its face, in Yb, Pd at 1.0 Å, Yb at 2.0 Å, Pd at 2.9 Å", "the potential has no spin, and was given Ca in place of Yb"], "other_endings": ["in the same DFT with YbPd ending in Pd, Yb at 1.0 Å, Pd at 2.0 Å, Yb at 2.9 Å, which ranks 0.68 J/m² behind: electron barrier 3.99 eV, hole barrier 4.21 eV, dipole +0.47 eV and work of separation 2.31 J/m², with a bare work function of 3.86 eV for YbPd and Yb–O nearest across (its joined cell's furthest atom, of Yb, moved 0.90 Å)"], "bonding": "shortest distance across 2.40 Å (Yb–O, the film's atom first); contacts within 1.17 times their covalent radii and 0.7 Å of both atoms' shortest: Yb–O 15.4 per nm² at 2.40 Å, Pd–Al 5.1 per nm² at 2.52 Å, Yb–Al 15.4 per nm² at 3.02 Å", "structure": {"cell_A": [[4.749, 0.0, 0.0], [-2.375, 4.113, 0.0], [0.0, 0.0, 43.2]], "symbols": "Al O O O Al Al O O O Al Al O O O Al Al O O O Al Al O O O Al Al O O O Al Al O O O Al Al O O O Al Pd Yb Pd Yb Pd Yb Pd Yb Pd Yb Pd Yb", "substrate_atoms": 40, "positions_from_the_learned_potential_A": [[0.0, 2.74, 7.45], [0.8, 1.27, 7.64], [3.25, 0.06, 7.64], [3.07, 2.78, 7.64], [2.37, 1.37, 8.53], [2.37, 4.11, 8.79], [1.64, 0.09, 9.79], [3.85, 1.37, 9.79], [1.63, 2.65, 9.79], [0.0, 2.74, 10.66], [2.37, 1.37, 11.12], [0.73, 4.0, 11.97], [-1.45, 2.74, 11.97], [0.73, 1.48, 11.97], [2.37, 4.11, 12.81], [0.0, 2.74, 13.29], [1.65, 2.85, 14.13], [-0.92, 4.11, 14.13], [4.02, 1.26, 14.13], [2.37, 1.37, 14.96], [0.0, 0.0, 15.45], [3.1, 2.63, 16.28], [0.92, 1.37, 16.28], [3.1, 0.11, 16.28], [-0.0, 2.74, 17.12], [2.37, 1.37, 17.61], [-0.73, 1.48, 18.44], [1.45, 2.74, 18.44], [-0.73, 4.0, 18.44], [4.75, 0.0, 19.28], [-0.0, 2.74, 19.76], [0.74, 1.27, 20.61], [3.28, 0.01, 20.61], [3.1, 2.84, 20.61], [2.37, 1.37, 21.52], [0.0, 0.0, 21.88], [1.59, 0.1, 22.77], [3.87, 1.33, 22.77], [1.67, 2.68, 22.77], [0.0, 2.74, 23.34], [-2.35, 4.11, 35.75], [0.02, 2.73, 35.46], [2.39, 1.36, 34.25], [-2.36, 4.11, 33.05], [0.02, 2.73, 32.09], [2.39, 1.36, 31.06], [-2.36, 4.11, 29.95], [0.01, 2.74, 29.02], [2.38, 1.37, 27.88], [-2.37, 4.11, 26.87], [0.0, 2.74, 25.9], [2.38, 1.37, 24.62]], "relaxed_positions_A": [[0.0, 2.74, 7.45], [0.8, 1.27, 7.64], [3.25, 0.06, 7.64], [3.07, 2.78, 7.64], [2.37, 1.37, 8.53], [2.37, 4.11, 8.79], [1.64, 0.09, 9.79], [3.85, 1.37, 9.79], [1.63, 2.65, 9.79], [0.0, 2.74, 10.66], [2.37, 1.37, 11.12], [0.73, 4.0, 11.97], [-1.45, 2.74, 11.97], [0.73, 1.48, 11.97], [2.37, 4.11, 12.81], [0.0, 2.74, 13.29], [1.65, 2.85, 14.13], [-0.92, 4.11, 14.13], [4.02, 1.26, 14.13], [2.37, 1.37, 14.96], [0.0, 0.0, 15.45], [3.1, 2.63, 16.28], [0.92, 1.37, 16.28], [3.1, 0.11, 16.28], [0.0, 2.74, 17.12], [2.37, 1.37, 17.61], [-0.73, 1.48, 18.44], [1.45, 2.74, 18.44], [-0.73, 4.0, 18.44], [4.75, 0.0, 19.28], [0.0, 2.74, 19.77], [0.74, 1.27, 20.61], [3.28, 0.01, 20.61], [3.1, 2.84, 20.61], [2.38, 1.37, 21.52], [0.0, -0.0, 21.89], [1.6, 0.1, 22.77], [3.86, 1.34, 22.77], [1.66, 2.68, 22.77], [-0.0, 2.74, 23.39], [-2.36, 4.11, 35.64], [0.01, 2.74, 35.35], [2.38, 1.37, 34.14], [-2.37, 4.11, 32.95], [0.0, 2.74, 31.99], [2.38, 1.37, 30.95], [-2.38, 4.11, 29.89], [-0.01, 2.75, 28.95], [2.37, 1.38, 27.85], [-2.38, 4.12, 26.86], [-0.0, 2.74, 25.91], [2.37, 1.37, 24.65]], "largest_force_eV_per_A": 0.014}, "notes_on_the_results": {"known_limit": "Against measurements of liquid metals on crystals with a gap, this method's works of separation did worse than predicting no change. They are those of ideal, clean faces, and can be many times the measured ones, above all on diamond, SiC and nitrides. Our DFT code often warns that a k-mesh, which is shifted off Γ, lacks the crystal's symmetry. For 107 bulk crystals with that warning, the HSE06 gaps were within 0.1 eV of VASP's. Its effect on the slabs is untested. "}, "run_times": ["structure search with the learned potential PET-MAD and D3 (52 atoms): 135 s on 16 vCPUs (AMD EPYC).", "r²SCAN+rVV10 potentials and edges of a bulk crystal in our DFT code (10 atoms): 8 s on 16 vCPUs (AMD EPYC).", "HSE06 band edges of a bulk crystal in our DFT code (10 atoms): 20 s on 16 vCPUs (Intel Xeon).", "r²SCAN+rVV10 relaxation of a slab in our DFT code, 4 runs (12 to 52 atoms): 100 to 653 s each on 16 vCPUs (Intel Xeon).", "r²SCAN+rVV10 single point of a slab in our DFT code, 4 runs (12 to 52 atoms): 117 to 594 s each on 16 vCPUs (Intel Xeon).", "r²SCAN+rVV10 relaxation of a slab in our DFT code (40 atoms): 20 s on 16 vCPUs (AMD EPYC).", "r²SCAN+rVV10 single point of a slab in our DFT code (40 atoms): 19 s on 16 vCPUs (AMD EPYC)."]}